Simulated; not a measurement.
{"formula": "Ba2CuGaS4", "space_group": "P2_1/m", "property": "phonon spectrum", "method": {"name": "harmonic phonons by finite displacements in r²SCAN", "program": "The DFT code for the forces and phonopy 4.13 for the interpolation, with our own scripts for the force constants and sums", "known_error": "In our tests of r²SCAN on insulators without moments, the highest optical frequency at Γ, without any longitudinal shift, was typically 1.3% from the measured one (91 crystals) and the entropy at 298 K 1.2% (62), with nine in ten within about 6 and 4%, but one soft polar mode was 30% too low."}, "notes": ["The force constants are from frozen waves at 8 distinct wavevectors, on a superlattice that is at least 13 Å across.", "The LO–TO splitting is from Born charges and ε∞ found by perturbation theory with r²SCAN.", "The optical frequencies at Γ are without the shift of the longitudinal modes.", "The sums over the modes are given whether or not the crystal survives to each temperature, and leave out anharmonicity and thermal expansion.", "An instability between the calculated wavevectors could be missed, as could a weak one to a uniform strain.", "The Debye temperature is that of a Debye spectrum with the same mean frequency, and can lie far from the usual one, which rests on the sound waves.", "The dispersion's lines are in the reciprocal axes of the conventional cell, and run from Γ up to the wave that doubles the primitive cell. A point with * is interpolated, which is least sure for the lowest branches, and can make a real mode imaginary. At ζ = 0 the longitudinal modes have their shift for that direction.", "Wavevectors q are in the reciprocal axes of the conventional cell.", "The remaining notes are on the crystal's structure and ground state.", "r²SCAN puts Cu's and Ag's filled d levels too high, so such a compound's gap is typically 0.6 to 1.1 eV too narrow, and can close."], "structure": {"cell": {"a": 7.243, "b": 6.963, "c": 8.046, "beta": 106.23}, "sites": [["Ba", "2e", 0.2429, 0.25, 0.4377], ["Ba", "2e", 0.2555, 0.25, 0.9369], ["Cu", "2e", 0.737, 0.25, 0.3087], ["Ga", "2e", 0.7129, 0.25, 0.8024], ["S", "2e", 0.891, 0.25, 0.0917], ["S", "2e", 0.8915, 0.25, 0.6032], ["S", "4f", 0.4933, 0.003, 0.2513]], "relaxed_in": "r²SCAN", "starting_structure": "a guess, made by putting other elements into another crystal's structure, and relaxing or resizing it with learned potentials"}, "values": {"has_imaginary_modes": false, "highest_frequency_cm-1": 383, "optical_frequencies_at_gamma_cm-1": [21, 40, 56, 70, 71, 74, 75, 76, 81, 85, 85, 87, 89, 103, 104, 104, 107, 110, 119, 136, 136, 145, 146, 148, 150, 152, 179, 179, 180, 186, 203, 213, 227, 244, 246, 255, 255, 295, 299, 315, 317, 324, 324, 369, 377], "highest_longitudinal_frequency_at_gamma_cm-1": 383, "frequencies_at_zone_boundary_cm-1": {"q = (1/2, 0, 0)": [16, 40, 52, 53, 57, 65, 69, 69, 71, 71, 73, 81, 85, 87, 90, 96, 96, 98, 102, 105, 108, 116, 135, 135, 142, 148, 149, 150, 152, 178, 179, 182, 186, 201, 211, 236, 246, 246, 265, 267, 296, 298, 323, 324, 324, 324, 370, 380], "q = (1/2, 0, 1/2)": [39, 42, 55, 55, 55, 56, 60, 64, 68, 73, 81, 82, 84, 95, 97, 101, 101, 103, 104, 111, 113, 113, 133, 137, 140, 141, 144, 150, 169, 172, 180, 180, 189, 189, 220, 223, 236, 236, 268, 268, 302, 303, 320, 324, 324, 332, 373, 375], "q = (0, 0, 1/2)": [40, 42, 54, 54, 56, 57, 57, 61, 76, 76, 83, 93, 94, 95, 96, 96, 97, 100, 102, 105, 109, 114, 130, 136, 140, 143, 143, 149, 169, 173, 179, 180, 195, 199, 217, 221, 239, 240, 260, 262, 304, 304, 324, 324, 324, 340, 372, 375], "q = (0, 1/2, 0)": [44, 44, 49, 49, 54, 54, 73, 73, 77, 77, 79, 79, 82, 82, 94, 94, 102, 102, 106, 106, 117, 117, 140, 140, 140, 140, 162, 162, 169, 169, 195, 195, 195, 195, 217, 217, 244, 244, 254, 254, 297, 297, 313, 313, 348, 348, 373, 373], "q = (1/2, 1/2, 0)": [50, 50, 52, 52, 61, 61, 61, 61, 76, 76, 80, 80, 85, 85, 103, 103, 104, 104, 105, 105, 117, 117, 132, 132, 140, 140, 163, 163, 168, 168, 192, 192, 196, 196, 216, 216, 244, 244, 254, 254, 297, 297, 317, 317, 348, 348, 367, 367], "q = (0, 1/2, 1/2)": [51, 51, 54, 54, 67, 67, 71, 71, 76, 76, 84, 84, 94, 94, 96, 96, 107, 107, 108, 108, 110, 110, 130, 130, 137, 137, 161, 161, 181, 181, 186, 186, 202, 202, 212, 212, 230, 230, 259, 259, 299, 299, 322, 322, 348, 348, 370, 370], "q = (1/2, 1/2, 1/2)": [53, 53, 56, 56, 66, 66, 70, 70, 78, 78, 80, 80, 92, 92, 96, 96, 104, 104, 107, 107, 112, 112, 134, 134, 138, 138, 161, 161, 180, 180, 182, 182, 198, 198, 211, 211, 231, 231, 263, 263, 298, 298, 324, 324, 348, 348, 367, 367]}, "dispersion_cm-1": {"(ζ, 0, 0)": {"ζ = 0": [0, 0, 0, 21, 40, 56, 70, 71, 74, 75, 76, 81, 85, 85, 87, 89, 103, 103, 104, 110, 111, 120, 136, 145, 145, 148, 150, 150, 152, 179, 179, 180, 186, 203, 213, 244, 246, 249, 255, 274, 295, 299, 315, 324, 324, 329, 369, 383], "ζ = 1/4*": [14, 37, 37, 40, 51, 56, 63, 70, 71, 74, 77, 79, 83, 85, 87, 89, 102, 103, 104, 106, 113, 118, 136, 142, 143, 147, 149, 151, 152, 178, 179, 181, 186, 202, 212, 240, 243, 247, 261, 271, 296, 298, 317, 324, 324, 328, 369, 382], "ζ = 1/2": [16, 40, 52, 53, 57, 65, 69, 69, 71, 71, 73, 81, 85, 87, 90, 96, 96, 98, 102, 105, 108, 116, 135, 135, 142, 148, 149, 150, 152, 178, 179, 182, 186, 201, 211, 236, 246, 246, 265, 267, 296, 298, 323, 324, 324, 324, 370, 380]}, "(0, ζ, 0)": {"ζ = 0": [0, 0, 0, 40, 51, 56, 70, 71, 74, 75, 76, 81, 85, 87, 89, 103, 103, 103, 106, 107, 110, 119, 136, 136, 146, 146, 148, 150, 152, 179, 179, 186, 203, 208, 213, 227, 244, 246, 255, 255, 295, 299, 315, 317, 324, 357, 369, 377], "ζ = 1/4*": [24, 27, 45, 45, 52, 55, 69, 72, 74, 77, 79, 81, 83, 86, 90, 98, 100, 103, 105, 110, 113, 120, 133, 136, 144, 148, 153, 158, 159, 176, 183, 189, 201, 205, 214, 223, 244, 245, 254, 254, 295, 299, 314, 315, 333, 356, 369, 376], "ζ = 1/2": [44, 44, 49, 49, 54, 54, 73, 73, 77, 77, 79, 79, 82, 82, 94, 94, 102, 102, 106, 106, 117, 117, 140, 140, 140, 140, 162, 162, 169, 169, 195, 195, 195, 195, 217, 217, 244, 244, 254, 254, 297, 297, 313, 313, 348, 348, 373, 373]}, "(0, 0, ζ)": {"ζ = 0": [0, 0, 0, 21, 40, 56, 70, 71, 74, 75, 76, 82, 85, 85, 87, 89, 103, 103, 104, 107, 110, 119, 136, 136, 145, 148, 150, 152, 155, 179, 180, 186, 192, 203, 213, 228, 246, 247, 255, 256, 299, 315, 315, 324, 324, 340, 369, 377], "ζ = 1/4*": [23, 31, 35, 46, 53, 53, 67, 69, 71, 76, 78, 84, 84, 90, 91, 94, 96, 103, 106, 107, 113, 116, 133, 136, 144, 146, 148, 149, 157, 179, 180, 182, 193, 201, 214, 225, 241, 244, 258, 259, 299, 311, 320, 324, 324, 340, 370, 376], "ζ = 1/2": [40, 42, 54, 54, 56, 57, 57, 61, 76, 76, 83, 93, 94, 95, 96, 96, 97, 100, 102, 105, 109, 114, 130, 136, 140, 143, 143, 149, 169, 173, 179, 180, 195, 199, 217, 221, 239, 240, 260, 262, 304, 304, 324, 324, 324, 340, 372, 375]}}, "density_of_states": {"bin_width_cm-1": 20, "percent_of_modes": [0, 2, 9, 12, 12, 12, 5, 7, 5, 7, 4, 4, 4, 2, 3, 4, 4, 2, 4, 0]}, "mean_frequency_cm-1": 163, "mean_frequency_by_element_cm-1": {"Ba": 84, "Cu": 102, "Ga": 180, "S": 213}, "debye_temperature_of_the_mean_frequency_K": 313, "widest_gap_cm-1": 22, "branch_groups": [{"branches": 22, "range_cm-1": [0, 120], "kinetic_energy_percent": {"Ba": 48, "S": 23, "Cu": 23}}, {"branches": 18, "range_cm-1": [128, 273], "kinetic_energy_percent": {"S": 69, "Ga": 18}}, {"branches": 6, "range_cm-1": [295, 357], "kinetic_energy_percent": {"S": 81, "Ga": 18}}, {"branches": 2, "range_cm-1": [366, 383], "kinetic_energy_percent": {"S": 84, "Ga": 15}}], "zero_point_energy_meV_per_atom": 30.3, "vibrational_free_energy_meV_per_atom": {"50 K": 29, "100 K": 24, "200 K": 3, "298 K": -30, "600 K": -173, "1000 K": -422}, "vibrational_entropy_J_per_K_mol_atoms": {"50 K": 5.2, "100 K": 14.0, "200 K": 27.3, "298 K": 36.4, "600 K": 53.2, "1000 K": 65.8}, "isochoric_heat_capacity_J_per_K_mol_atoms": {"50 K": 9.0, "100 K": 16.3, "200 K": 21.7, "298 K": 23.4, "600 K": 24.5, "1000 K": 24.8}, "isochoric_specific_heat_at_298_K_J_per_g_K": 0.348, "mean_on_site_force_constant_N_per_m": {"Ba": 69, "Cu": 47, "Ga": 168, "S": 102}, "rms_displacement_along_one_axis_at_298_K_Å": {"Ba": 0.115, "Cu": 0.129, "Ga": 0.093, "S": 0.115}, "rms_displacement_along_one_axis_at_0_K_Å": {"Ba": 0.042, "Cu": 0.055, "Ga": 0.043, "S": 0.057}, "rms_displacement_by_axis_at_298_K_Å": {"Ba": {"a": 0.102, "b": 0.145, "c": 0.088}, "Cu": {"a": 0.119, "b": 0.149, "c": 0.118}, "Ga": {"a": 0.09, "b": 0.096, "c": 0.091}, "S": {"a": 0.105, "b": 0.135, "c": 0.101}}}, "ground_state": {"method": "r²SCAN", "program": "dft", "energy_above_hull_meV_per_atom": 7, "magnetic_order": "none"}, "notes_on_the_results": {"notes": ["The zone's boundary is listed only where a wave doubles the cell. The softest mode there has 82% of its kinetic energy on Ba and 14% on S, and moves the atoms mostly along b. Ba moves furthest."]}, "run_times": {"this_property": ["r²SCAN single point, 129 runs: from 14 s (16 atoms, 96 k-points) to 53 s (32 atoms, 48 k-points) on 16 vCPUs (AMD EPYC), summing to 74 min.", "r²SCAN DFPT permittivity and Born charges with their ground state (16 atoms, 40 k-points, further k-points of its own for the field's response): 74 s on 16 vCPUs (AMD EPYC).", "phonopy, phonon spectrum and thermal properties from given force constants (16 atoms): 5 s on 4 vCPUs (AMD EPYC).", "phonopy, phonon density of states from given force constants (16 atoms): 2 s on 4 vCPUs (AMD EPYC).", "phonopy, phonon dispersion from given force constants (16 atoms): 2 s on 4 vCPUs (AMD EPYC).", "Together these used 20 vCPU-hours."]}}